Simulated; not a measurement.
{"formula": "LaIr4Zn", "space_group": "P-6m2", "property": "plasma frequency and Fermi velocity", "method": {"name": "r²SCAN", "program": "The DFT code and BoltzTraP2 26.3.1", "known_error": "In our tests on 28 metals, its plasma frequencies missed the measured ones by 13% in the median and were mostly too high, most of all in the magnets Fe and FeSn, at 1.7 and 2.6 times the measured."}, "notes": ["BoltzTraP2 interpolated the bands from 396 irreducible k-points. The sums over the Fermi surface are at 300 K, without spin–orbit coupling. The plasma frequency is Drude's, unscreened. All electrons are taken to have one mean free path λ, which isn't calculated. Correlations that make electrons heavier are left out."], "values": {"plasma_frequency_eV": 3.42, "rms_fermi_velocity_1e5_m_per_s": 3.24, "resistivity_times_mean_free_path_1e-16_ohm_m2": 15.3, "lowest_plasma_frequency_eV": 2.72, "highest_plasma_frequency_eV": 3.72, "resistivity_times_mean_free_path_along_best_axis_1e-16_ohm_m2": 13.3, "resistivity_times_mean_free_path_along_worst_axis_1e-16_ohm_m2": 22.1}, "structure": {"cell": {"a": 5.371, "c": 4.218}, "sites": [["La", "1a", 0, 0, 0], ["Ir", "1c", "1/3", "2/3", 0], ["Ir", "3k", 0.501, 0.499, 0.5], ["Zn", "1e", "2/3", "1/3", 0]], "relaxed_in": "r²SCAN", "starting_structure": "a guess, made by putting other elements into another crystal's structure, and relaxing or resizing it with learned potentials"}, "ground_state": {"method": "r²SCAN", "program": "dft", "energy_above_hull_meV_per_atom": 0, "magnetic_order": "none"}, "notes_on_the_results": {"notes": ["The plasma frequency is 3.72 eV in the ab plane and 2.72 along c, with a root mean square of 3.42. On their own k-mesh, these sums have 0.75 states per eV and atom at the Fermi level.", "The resistivity times λ is 13.3 × 10⁻¹⁶ Ω m² in the ab plane and 22.1 along c, with a harmonic mean of 15.3."]}, "run_times": {"this_property": ["r²SCAN single point with band energies, 4 runs (6 atoms, 640 k-points): from 18 s (bands at 171 k-points) to 35 s (bands at 320 k-points) on 4 vCPUs (AMD EPYC), summing to 1.8 min.", "r²SCAN single point with band energies (6 atoms, 640 k-points, bands at 396 k-points): 9 s on 16 vCPUs (AMD EPYC).", "BoltzTraP2, band interpolation and Boltzmann transport, 3 runs (6 atoms, 7 bands): from 6 s (72 irreducible k-points) to 8 s (396 irreducible k-points) on 4 vCPUs (Intel Xeon), summing to 21 s.", "Together these used 11 vCPU-minutes."]}}